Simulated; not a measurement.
{"formula": "LaAg4Al8", "space_group": "I4/mmm", "property": "Bader charges", "method": {"name": "r²SCAN, with Bader's analysis of the density", "program": "our DFT code", "known_error": "In our tests on over 100 crystals, our DFT code's and VASP's mean charges of an element differed by 0.01 e in the median, and by about 0.3 e at most, in perchlorates, where our DFT code's match a calculation with all the electrons."}, "notes": ["Sites are numbered by element in the order of the structure's list, and are given only where an element's atoms differ by 0.05 e or more.", "A Bader charge is not an oxidation state: in a salt it's usually smaller, and in an alloy it also counts how the atoms share the space.", "Our own script averages the atoms' charges, and gives any maximum of the density on a bond between two like atoms of a non-metal or metalloid to those atoms.", "Electrons between the atoms, as in an electride, count as an atom's unless the density has a maximum there."], "values": {"mean_charges_e": {"La": 1.29, "Ag": -1.32, "Al": 0.5}, "charges_of_unlike_sites_e": {"Al1": 0.37, "Al2": 0.63}, "mean_basin_volumes_Å3": {"La": 22.6, "Ag": 22.4, "Al": 15.0}}, "structure": {"cell": {"a": 9.188, "c": 5.499}, "sites": [["La", "2a", 0, 0, 0], ["Ag", "8f", 0.25, 0.25, 0.25], ["Al", "8i", 0.3552, 0, 0], ["Al", "8j", 0.2797, 0.5, 0]], "relaxed_in": "r²SCAN", "starting_structure": "a guess, made by putting other elements into another crystal's structure, and relaxing or resizing it with learned potentials"}, "ground_state": {"method": "r²SCAN", "program": "our DFT code", "energy_above_hull_meV_per_atom": 15, "magnetic_order": "none"}, "run_times": {"this_property": ["Our DFT code, r²SCAN single point with Bader charges (13 atoms, 384 k-points): 27 s on 4 vCPUs (AMD EPYC)."]}}